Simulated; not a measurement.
{"formula": "Li2Sb4S7", "space_group": "P-1", "property": "orbital make-up of the electronic states", "method": {"name": "r²SCAN+rVV10, with Löwdin's projections of the states", "program": "our DFT code", "known_error": "In our tests on 61 crystals, our DFT code and VASP agreed within 0.05 eV on a centre and 1 point on a share nine times in ten, but another choice of orbitals often changes a share by 10 to 60% of itself, and typically moves a centre by 0.1 eV, or by 0.3 for an early metal's d and 0.7 for a metal's p."}, "notes": ["Our DFT code projects the states on free atoms' orbitals, made orthogonal by Löwdin's method, and our own script averages over energy, so counts and shares are approximate.", "A shell's centre is the mean energy of the middle 80% of its filled states, over all its element's atoms, and its marks are the means around their 10% and 90% points. Its count includes its share of the bonds, so a formally empty shell has one too.", "Energies are from the valence-band top, and states are counted down to −17 eV. A shell may have gaps between its marks, so its centre is a mean and needn't be a level. Weight in a distant band can pull a mark far out, and the centre too.", "The shares of the highest filled and the lowest empty state are means over any states that are degenerate with them. Those within 0.3 eV can differ, since a flatter band nearby can outweigh that state.", "The rest of the states lies in shells that aren't named, such as most elements' outer s, or in no orbital, as between the atoms. Most metals' empty p shells aren't projected on, so their neighbours' counts and shares take in part of that weight.", "These states are calculated without spin–orbit coupling, which would split Sb 5p.", "The remaining notes are on the crystal's structure and ground state.", "The gap in r²SCAN+rVV10 is typically 20 to 30% too narrow, by our tests."], "structure": {"cell": {"a": 6.968, "b": 8.816, "c": 10.225, "alpha": 86.68, "beta": 86.1, "gamma": 79.65}, "sites": [["Li", "2i", 0.1459, 0.3207, 0.3835], ["Li", "2i", 0.1483, 0.8175, 0.8662], ["Sb", "2i", 0.0212, 0.7366, 0.2445], ["Sb", "2i", 0.2696, 0.8868, 0.5395], ["Sb", "2i", 0.39, 0.4764, 0.6953], ["Sb", "2i", 0.4631, 0.9282, 0.1666], ["S", "2i", 0.0369, 0.0746, 0.3286], ["S", "2i", 0.0487, 0.5265, 0.803], ["S", "2i", 0.1881, 0.6304, 0.4467], ["S", "2i", 0.2421, 0.0408, 0.9718], ["S", "2i", 0.295, 0.1912, 0.6249], ["S", "2i", 0.4545, 0.6572, 0.1064], ["S", "2i", 0.468, 0.7442, 0.7301]], "relaxed_in": "r²SCAN+rVV10", "starting_structure": "a guess, made by putting other elements into another crystal's structure, and relaxing or resizing it with learned potentials"}, "values": {"filled_shells": {"Sb 5s": {"electrons_per_atom": 1.8, "centre_eV": -8.38, "lower_mark_eV": -13.9, "upper_mark_eV": -1.3}, "Sb 5p": {"electrons_per_atom": 2.4, "centre_eV": null, "lower_mark_eV": null, "upper_mark_eV": -1.7}, "S 3p": {"electrons_per_atom": 4.7, "centre_eV": -2.76, "lower_mark_eV": -5.9, "upper_mark_eV": -0.9}}, "shares_within_0.3_eV_of_the_valence_band_top_percent": {"S 3p": 68, "Sb 5s": 18, "Sb 5p": 11, "the rest": 3}, "shares_within_0.3_eV_of_the_conduction_band_bottom_percent": {"Sb 5p": 51, "S 3p": 28, "Sb 5s": 7, "the rest": 14}, "shares_of_the_highest_filled_state_percent": {"S 3p": 69, "Sb 5s": 18, "Sb 5p": 10, "the rest": 3}, "shares_of_the_lowest_empty_state_percent": {"Sb 5p": 51, "S 3p": 29, "Sb 5s": 8, "the rest": 12}}, "ground_state": {"method": "r²SCAN+rVV10", "program": "our DFT code", "energy_above_hull_meV_per_atom": 37, "magnetic_order": "none"}, "notes_on_the_results": {"notes": ["Part of Sb 5p lies far down, among the s bands, which pull its lower mark down to −12.6 eV, and can pull its centre too, which comes out at −4.70 eV, so neither is given as a value."]}, "run_times": {"this_property": ["Our DFT code, r²SCAN+rVV10 single point with density of states (26 atoms, 36 k-points, 336-point k-mesh for the density of states): 2.0 min on 16 vCPUs (Intel Xeon)."]}}